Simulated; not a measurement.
{"formula": "Ba2Ga2SiO7", "space_group": "P2_1", "property": "surface energy and band edges", "of": {"face": "(0 1 0)", "terminations": ["GaO, with O at 0.52 Å beneath it as cut", "Ba, with O at 0.13 Å beneath it as cut"]}, "method": {"name": "r²SCAN on a slab", "program": "dft"}, "notes": ["The cut breaks 13.1 Ba–O (2.57 to 3.03 Å) and 4.4 Ga–O (1.87 to 1.88 Å) bonds per nm², for the two new faces together.", "The slab's two sides differ, so its energy and stress are their means, and any pair of numbers is in the order of the terminations.", "The slab is bare and stoichiometric. A learned potential (PET-OMat) chose its cut.", "The remaining notes are on the crystal's structure and ground state.", "The gap in r²SCAN is typically 20 to 30% too narrow, by our tests."], "caution": "Some of these results are doubtful; see the notes after them.", "values": {"mean_surface_energy_J_per_m2": null, "ionisation_energy_eV": null, "electron_affinity_eV": null}, "structure": {"cell": {"a": 5.602, "b": 8.142, "c": 8.146, "beta": 89.99}, "sites": [["Ba", "2a", 0.0022, 0, 0.0919], ["Ba", "2a", 0.0144, 0.6757, 0.4176], ["Ga", "2a", 0.4751, 0.4773, 0.6082], ["Ga", "2a", 0.4994, 0.3354, 0.2456], ["Si", "2a", 0.4616, 0.1953, 0.8902], ["O", "2a", 0.2064, 0.9796, 0.3869], ["O", "2a", 0.2531, 0.6953, 0.1038], ["O", "2a", 0.3129, 0.6654, 0.6808], ["O", "2a", 0.318, 0.4144, 0.4157], ["O", "2a", 0.3307, 0.2518, 0.0647], ["O", "2a", 0.3386, 0.0158, 0.8441], ["O", "2a", 0.3494, 0.3217, 0.7543]], "relaxed_in": "r²SCAN", "starting_structure": "a guess, made by putting other elements into another crystal's structure, and relaxing or resizing it with learned potentials", "slab": {"atoms": 72, "thickness_A": 24.4, "surface_cell": {"a": 5.6, "b": 8.15, "gamma": 90.0}}}, "ground_state": {"method": "r²SCAN", "program": "dft", "energy_above_hull_meV_per_atom": 0, "magnetic_order": "none"}, "notes_on_the_results": {"notes": ["Those differ slightly, which adds to the error of any difference between the runs, and can by itself fail a check.", "As cut, the slab has an electric field inside, from a polar cut or from charge that passes between its sides, and it wasn't relaxed. Another termination of this face needn't have one. Such a field tilts a slab's levels, and makes its energy depend on its thickness. So its figures are unreliable, and none is given as a value."], "on_the_method": {"known_error": "None applies, since it gives no value."}}, "run_times": {"this_property": ["The learned potential PET-OMat, first guess at the structure, which DFT may not use (24 atoms): 15 s on 4 vCPUs (AMD EPYC).", "The learned potential PET-OMat, screening and relaxations of candidate slabs, 4 runs (at most 128 atoms): from 3.6 min (1 face) to 16 min (14 faces) on 16 vCPUs (AMD EPYC), summing to 29 min.", "r²SCAN relaxation in a fixed cell, 9 runs (cell with vacuum): from 24 s (48 atoms, 6 k-points, 7 steps) to 3.1 min (144 atoms, 4 k-points, 10 steps) on 16 vCPUs (AMD EPYC), summing to 8.0 min.", "r²SCAN single point, 10 runs: from 20 s (48 atoms, 9 k-points, cell with vacuum) to 99 s (144 atoms, 6 k-points, cell with vacuum) on 16 vCPUs (AMD EPYC), summing to 6.9 min.", "r²SCAN single point, 7 runs: from 23 s (24 atoms, 36 k-points) to 52 s (48 atoms, 4 k-points, cell with vacuum) on 4 vCPUs (AMD EPYC), summing to 4.2 min.", "r²SCAN single point with band energies, 4 runs (cell with vacuum): from 68 s (72 atoms, 9 k-points, bands at 16 k-points) to 5.4 min (144 atoms, 6 k-points, bands at 14 k-points) on 16 vCPUs (AMD EPYC), summing to 9.2 min.", "r²SCAN single point with band energies, 2 runs (24 atoms, bands at 1 k-point): 14 s (16 k-points) and 17 s (24 k-points) on 4 vCPUs (AMD EPYC).", "HSE06 single point, 4 runs: from 26 s (24 atoms, 16 k-points) to 70 s (48 atoms, 6 k-points, cell with vacuum) on 16 vCPUs (AMD EPYC), summing to 3.6 min.", "r²SCAN single point, 2 runs (72 atoms, cell with vacuum): 2.9 min (12 k-points) and 17 min (70 k-points) on 16 vCPUs (AMD EPYC).", "Together these used 21 vCPU-hours.", "These runs were for 6 cuts of its faces together."]}}